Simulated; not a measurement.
{"series": "Adsorption of the methylaluminium chlorides on Ge(100)-(2×1), with one OH and one H on each dimer, and every OH on the same side of the row, beyond DFT", "what_changes": "the number of Cl", "about": "These values are gathered from the members' own records, and the series may have further members that aren't given here. A pair of members is compared in the methods that have both. The methods disagree on it if two put it in opposite orders, each by more than any stated margin, and it's otherwise too close to tell if one is within that margin. Signs are counted likewise. A percentage is null where the mean size is within the margin. Agreement between methods doesn't show that they're right.", "quantities": [{"quantity": "adsorption energy, in eV", "methods_and_checks": ["Plane-wave PAW DFT, with one adsorbate in a periodic slab's cell. A learned potential proposed the poses, r²SCAN+rVV10 relaxed the best, and the other functionals took its lowest structure, which they relaxed again on metals and left as it was elsewhere, so another form may be lower in them. Each value is for the lowest structure found in which the adsorbate stays whole, counted from the clean slab and the free adsorbate, and is negative for binding. A member that reacted in every start, or in effect in its lowest structure, is missing. Reactions weren't searched for and no barrier was calculated, so a member with no remark on a lower product may be only metastable too. Members can also differ in their cell, as each one's coverage shows, and unlike surfaces in their slab's thickness and in how fully they're ended. The methods beyond DFT are single points on r²SCAN+rVV10's structures. The RPA takes the whole slab and PBEsol's orbitals, and rSE adds renormalised single excitations. A CCSD(T)-corrected value is RPA+rSE's on the slab, or failing that r²SCAN+rVV10's, plus CCSD(T)'s difference from it on a capped cluster."], "members": [{"member": "AlMe3", "note": "0.8 per nm²; Al bonded to the surface's O at 1.92 Å; counted from the monomer, though its vapour can be largely dimers; the search also met a lower product of a reaction, at -2.70 eV in r²SCAN+rVV10; in r²SCAN+rVV10 its class is unchecked against measurements; in RPA+rSE its class is unchecked against measurements", "RPA+rSE": -1.51, "RPA": -1.33, "r²SCAN+rVV10": -1.53, "rev-vdW-DF2": -1.36, "RPBE-D3": -1.24, "HSE06-D3": -1.53, "ωB97M-V": -1.55}, {"member": "AlMe2Cl", "note": "0.8 per nm²; Al bonded to the surface's O at 1.87 Å, hydrogen-bonded; counted from the monomer, though its vapour can be largely dimers; in r²SCAN+rVV10 its class is unchecked against measurements; in RPA+rSE its class is unchecked against measurements", "RPA+rSE": -1.9, "RPA": -1.73, "r²SCAN+rVV10": -1.92, "rev-vdW-DF2": -1.76, "RPBE-D3": -1.6, "HSE06-D3": -1.94, "ωB97M-V": -1.95}, {"member": "AlCl3", "note": "0.8 per nm²; Al bonded to the surface's O at 1.81 Å, hydrogen-bonded; counted from the monomer, though its vapour can be largely dimers; in r²SCAN+rVV10 its class is unchecked against measurements; in RPA+rSE its class is unchecked against measurements", "RPA+rSE": -2.33, "RPA": -2.19, "r²SCAN+rVV10": -2.37, "rev-vdW-DF2": -2.2, "RPBE-D3": -2.03, "HSE06-D3": -2.43, "ωB97M-V": -2.42}], "agreement": {"margin": 0.05, "all methods": {"on_each_member's_sign": {"agree": 3, "disagree": 0}, "on_each_pair's_order": {"agree": 3, "disagree": 0}}, "RPA against RPA+rSE": {"on_each_member's_sign": {"agree": 3, "disagree": 0}, "on_each_pair's_order": {"agree": 3, "disagree": 0}, "mean_difference": 0.163, "mean_absolute_difference_as_percent_of_the_mean_size": 8.5, "mean_absolute_difference_in_changes_between_members_as_percent_of_their_mean_size": 4.9}, "r²SCAN+rVV10 against RPA+rSE": {"on_each_member's_sign": {"agree": 3, "disagree": 0}, "on_each_pair's_order": {"agree": 3, "disagree": 0}, "mean_difference": -0.0267, "mean_absolute_difference_as_percent_of_the_mean_size": 1.4, "mean_absolute_difference_in_changes_between_members_as_percent_of_their_mean_size": 2.4}, "rev-vdW-DF2 against RPA+rSE": {"on_each_member's_sign": {"agree": 3, "disagree": 0}, "on_each_pair's_order": {"agree": 3, "disagree": 0}, "mean_difference": 0.14, "mean_absolute_difference_as_percent_of_the_mean_size": 7.3, "mean_absolute_difference_in_changes_between_members_as_percent_of_their_mean_size": 2.4}, "RPBE-D3 against RPA+rSE": {"on_each_member's_sign": {"agree": 3, "disagree": 0}, "on_each_pair's_order": {"agree": 3, "disagree": 0}, "mean_difference": 0.29, "mean_absolute_difference_as_percent_of_the_mean_size": 15.2, "mean_absolute_difference_in_changes_between_members_as_percent_of_their_mean_size": 3.7}, "HSE06-D3 against RPA+rSE": {"on_each_member's_sign": {"agree": 3, "disagree": 0}, "on_each_pair's_order": {"agree": 3, "disagree": 0}, "mean_difference": -0.0533, "mean_absolute_difference_as_percent_of_the_mean_size": 2.8, "mean_absolute_difference_in_changes_between_members_as_percent_of_their_mean_size": 9.8}, "ωB97M-V against RPA+rSE": {"on_each_member's_sign": {"agree": 3, "disagree": 0}, "on_each_pair's_order": {"agree": 3, "disagree": 0}, "mean_difference": -0.06, "mean_absolute_difference_as_percent_of_the_mean_size": 3.1, "mean_absolute_difference_in_changes_between_members_as_percent_of_their_mean_size": 6.1}}}]}